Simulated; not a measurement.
{"reaction": "RhCl3 + Si2H6 → Rh(SiH3)Cl2 + SiH3Cl", "what": "Silylation in the gas: Cl on Rh changes places with SiH3 on the Si of Si2H6.", "about": "One reaction of two uncharged molecules in the gas. The first is a precursor for atomic layer or chemical vapour deposition, a fragment of one or the product of its earlier exchanges, and the other a co-reactant, etchant, by-product or radical that it may meet. Such reactions run where doses overlap, and are only analogues of those on a surface. The reaction was listed by rule, so the same pair may react faster in another way, and its molecules may never have been made. Each is taken as a monomer, though some, such as BH3 and many of Al's, dimerise. Formulas show which atoms are joined, and no multiple bonds.", "method": {"program": "PySCF 2.15.1, in Gaussian basis sets with density fitting. Elements beyond Kr have scalar-relativistic core potentials, and lighter ones no relativity.", "search": "The learned potential OrbMol-v2 searched each molecule's shapes, conformers and spins. It sought the path from random guesses with the bonds half made, and by drawing the free molecules together, and followed each saddle down on both sides. Isomers of one complex are taken to interconvert freely.", "structures": "The lowest few forms of each molecule and the lowest path's saddles were relaxed in ωB97X-D3(BJ), in def2-TZVP with def2-SVP on C and H. So were that path's intermediates, and the reactants' complex and the deepest one where the potential binds them by over 34 kJ/mol, in one whole spin. That functional also gave the harmonic vibrations (by finite differences), the dipoles, the Mayer bond orders and the Hirshfeld charges, whose free atoms are spherical, spin-restricted Hartree–Fock ones.", "energies": "Single points on those structures in def2-TZVPD, with no counterpoise correction. ωB97M-V is the main method, and each molecule has the spin that is lowest in it. Open shells are unrestricted, and so is a singlet saddle, pair's complex or molecule with a partly filled d shell, where ωB97X-D3(BJ) finds that lower. Those states were tested for stability only in that functional, from which the others start. The d⁰ molecules of Cr, Ru and Os were tested too, unless a doubt says otherwise, but are taken as open shells only where all four functionals prefer that by 8 kJ/mol or more, since exact exchange favours it. Other singlet molecules are restricted and untested. r²SCAN has no exact exchange, and usually puts barriers too low. Spin–orbit coupling is left out, but for the levels of free O, OH and halogen atoms, which are from separate first-order PBE0 runs in our DFT code.", "CCSD(T)": "On restricted Hartree–Fock orbitals with a frozen core, in def2-TZVPP, plus MP2's change on going to def2-QZVPP. It isn't extrapolated to a complete basis. Transition metals' outer s and p shells, and the d shells of Ga to Br and In to I, are correlated in these valence bases with no counterpoise correction, which overbinds their saddles and complexes (by up to 26 kJ/mol, or 39%, in a few tests in MP2).", "thermal_terms": "Ideal gases at 1 bar, of rigid rotors with unscaled harmonic vibrations, each in one conformer. The entropy of modes under about 100 cm⁻¹ is damped by Grimme's formula. All the methods share these terms."}, "known_errors": ["Against measurements on small molecules, ωB97M-V missed three of our five marks. Its reaction enthalpies are off by 7 kJ/mol on average (8%) in 27 cases with no transition metal, which passed, and by 20 (24%) in 14 with one, which missed. Its 16 rates of abstraction are off threefold on average, which passed. Its 12 other rates are off twentyfold, and their changes between like cases by 106%, which missed. The worst are its only two of transition metals: Ti(NMe2)4 with NH3 is ten million times too slow, for no known reason, and Fe(CO)4 with H2, which changes spin, 20,000 times too fast. Its 20 activation energies are off by 7 kJ/mol (42%), which missed. In that order CCSD(T), which lacks that Ti case, is off by 6%, 16%, elevenfold, eightfold and 21%. Four more cases have no calculated rate. Nearly all the rates are of silanes and germanes, and none is of Mo, W, Ru, Rh or Ir, nor of an exchange between centres, a silylation, an addition to an oxo or a transfer of O.", "In 47 random cases with a rate, most of them small, a separate search from other random starts gave one over ten times higher in 1 (2%), by 300,000 times, and over ten times lower in 2.", "DFT refines only the potential's lowest saddle for a stage, unless that fails. "], "molecules": {"RhCl3": {"spin": "singlet", "other_spins_over_it_kJ_mol": {"triplet": {"ωB97M-V": 8.6, "PW6B95-D3(BJ)": -3.1, "PBE0-D3(BJ)": -10.5, "r²SCAN-D4": -22.6}, "quintet": {"ωB97M-V": 30.4, "PW6B95-D3(BJ)": 22.2, "PBE0-D3(BJ)": 11.1, "r²SCAN-D4": -10.9}}, "reacting_bonds": ["Rh–Cl 2.16 Å, order 1.09"], "charges_e": ["Rh +0.47"], "dipole_D": 2.44, "symmetry_number": 3}, "Si2H6": {"spin": "singlet", "reacting_bonds": ["Si–Si 2.33 Å, order 0.95"], "charges_e": ["Si +0.20"], "dipole_D": 0.0, "symmetry_number": 6}, "Rh(SiH3)Cl2": {"spin": "triplet", "other_spins_over_it_kJ_mol": {"singlet": {"ωB97M-V": 14.3, "PW6B95-D3(BJ)": 16.1, "PBE0-D3(BJ)": 21.9, "r²SCAN-D4": 27.0}}, "reacting_bonds": ["Rh–Si 2.35 Å, order 0.92"], "charges_e": ["Rh +0.36"], "dipole_D": 0.92, "symmetry_number": 1}, "SiH3Cl": {"spin": "singlet", "reacting_bonds": ["Si–Cl 2.05 Å, order 1.13"], "charges_e": ["Si +0.34"], "dipole_D": 1.34, "symmetry_number": 3}}, "reaction_enthalpy_at_298_K_kJ_mol": {"ωB97M-V": -189.8, "PW6B95-D3(BJ)": -178.0, "PBE0-D3(BJ)": -177.8, "r²SCAN-D4": -174.2, "CCSD(T)": -181.7, "range": "15.6 kJ/mol, 9% of their mean size", "signs": "agree"}, "of_which_zero_point_kJ_mol": 3.8, "reaction_entropy_at_298_K_J_mol_K": 17.8, "ωB97M-V_reaction_free_energy_at_1_bar_kJ_mol": {"100 °C": -196.2, "200 °C": -197.7, "300 °C": -199.0, "400 °C": -200.3}, "paths": [{"whole_spin": "singlet", "tries": 240, "path": "None was found, which doesn't show that the reaction is slow.", "lowest_complexes_found": [{"what": "the products' complex", "enthalpy_over_the_free_reactants_at_298_K_kJ_mol": {"ωB97M-V": -298.9, "PW6B95-D3(BJ)": -291.2, "PBE0-D3(BJ)": -294.5, "r²SCAN-D4": -294.4, "range": "7.7 kJ/mol, 3% of their mean size", "signs": "agree"}, "entropy_at_298_K_J_mol_K": -180.3, "parting": ["Rh–Cl 3.70 Å, order 0.03", "Si–Si 3.36 Å, order 0.00"], "forming": ["Rh–Si 2.32 Å, order 0.85", "Si–Cl 2.01 Å, order 1.26"], "other_bonds_between_the_two": ["Rh–Si 2.18 Å, order 0.86", "Rh–H 1.74 Å, order 0.35", "Rh–H 1.74 Å, order 0.35"], "charge_on_the_first_reactants_atoms_e": -0.25}, {"what": "the reactants' complex", "enthalpy_over_the_free_reactants_at_298_K_kJ_mol": {"ωB97M-V": -102.3, "PW6B95-D3(BJ)": -108.5, "PBE0-D3(BJ)": -113.4, "r²SCAN-D4": -115.2, "range": "12.9 kJ/mol, 12% of their mean size", "signs": "agree"}, "entropy_at_298_K_J_mol_K": -178.5, "parting": ["Rh–Cl 2.23 Å, order 1.00", "Si–Si 2.29 Å, order 0.91"], "forming": ["Rh–Si 2.66 Å, order 0.33", "Si–Cl 3.13 Å, order 0.04"], "other_bonds_between_the_two": ["Rh–H 1.76 Å, order 0.33", "Rh–Si 2.66 Å, order 0.33", "Rh–H 1.76 Å, order 0.33"], "charge_on_the_first_reactants_atoms_e": -0.21}]}, {"whole_spin": "triplet", "tries": 240, "path": "The lowest found, which DFT didn't confirm whole, so it has no rate. A lower one may exist.", "stages": [{"no_saddle_in_DFT": "The potential has one between the reactants' complex and the products' complex. DFT converged one from it, but its descents didn't reach those minima.", "electronic_energy_of_the_potentials_saddle_over_the_free_reactants_kJ_mol": {"ωB97M-V": -59.4, "PW6B95-D3(BJ)": -68.6, "PBE0-D3(BJ)": -75.0, "r²SCAN-D4": -89.2, "range": "29.8 kJ/mol, 41% of their mean size", "signs": "agree"}}]}], "doubts": ["Some of these results are doubtful; see the notes after them."], "notes_on_the_results": {"doubts": ["RhCl3 is lower as a triplet in PW6B95-D3(BJ) (3 kJ/mol) and PBE0-D3(BJ) (10 kJ/mol) and r²SCAN-D4 (23 kJ/mol), but every method's values are for the singlet.", "RhCl3 is lower as a quintet in r²SCAN-D4 (11 kJ/mol), but every method's values are for the singlet.", "CCSD(T) is unsure for Rh(SiH3)Cl2, whose T1 diagnostic is 0.051."]}, "run_times": ["search over shapes, conformers and spins, with the learned potential OrbMol-v2, 4 runs (4 to 8 atoms): 12 to 36 s each on 4 vCPUs (AMD EPYC, Intel Xeon).", "ωB97X-D3(BJ) relaxations and vibrations, and single points in four functionals, in PySCF, 2 runs (4 to 7 atoms): 1,870 to 2,170 s each on 16 vCPUs (AMD EPYC).", "ωB97X-D3(BJ) relaxations and vibrations, and single points in four functionals, in PySCF, 2 runs (5 to 8 atoms): 37 to 60 s each on 4 vCPUs (AMD EPYC).", "search for a reaction's path, with the learned potential OrbMol-v2, 4 runs (12 atoms): 210 to 660 s each on 16 vCPUs (AMD EPYC, Intel Xeon).", "ωB97X-D3(BJ) relaxation of a complex, its vibrations, and single points in four functionals, in PySCF, 2 runs (12 atoms): 736 to 1,135 s each on 8 vCPUs (AMD EPYC, Intel Xeon).", "ωB97X-D3(BJ) saddle search and vibrations, and single points in four functionals, in PySCF (12 atoms): 5,850 s on 8 vCPUs (Intel Xeon).", "CCSD(T) in a triple-zeta basis, and MP2 in that and a quadruple-zeta one, in PySCF (4 atoms): 411 s on 8 vCPUs (AMD EPYC).", "CCSD(T) in a triple-zeta basis, and MP2 in that and a quadruple-zeta one, in PySCF, 2 runs (5 to 8 atoms): 24 to 59 s each on 4 vCPUs (AMD EPYC).", "CCSD(T) in a triple-zeta basis, and MP2 in that and a quadruple-zeta one, in PySCF (7 atoms): 1,295 s on 16 vCPUs (AMD EPYC)."]}